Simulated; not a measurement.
{"series": "Pairs of C on a site of O with a defect on a site of Zr in monoclinic ZrO2, at the charge 0", "what_changes": "the partner", "about": "These values are gathered from the members' own records, and the series may have further members that aren't given here. A pair of members is compared in the methods that have both. The methods disagree on it if two put it in opposite orders, each by more than any stated margin, and it's otherwise too close to tell if one is within that margin. Signs are counted likewise. A percentage is null where the mean size is within the margin. Agreement between methods doesn't show that they're right.", "quantities": [{"quantity": "the relaxation volume, in Å³", "methods_and_checks": ["Plane-wave PAW DFT, from supercells' stresses, with each method on its own lattice. Against measurements, and as a share of their mean size, HSE06 missed the volumes of 12 dopants in Si, Ge, GaAs and diamond by 20% on average, the pressure shifts of 16 levels in Si, Ge, GaAs and InP by 19%, and the traceless dipoles of 6 defects in Si and diamond by 26%, with every clear sign right. Most of those levels' shifts are largely the band's own. No other host was checked, and so no oxide or nitride."], "members": [{"member": "La on a site of Zr", "HSE06": 19.3, "DD-r²SCAN": 19.0, "r²SCAN": 18.8}, {"member": "Mg on a site of Zr", "HSE06": 0.6, "DD-r²SCAN": 2.7, "r²SCAN": 2.8}, {"member": "Sr on a site of Zr", "HSE06": 13.8, "DD-r²SCAN": 12.9, "r²SCAN": 13.4}, {"member": "Y on a site of Zr", "HSE06": 8.9, "DD-r²SCAN": 10.1, "r²SCAN": 10.2}], "agreement": {"margin": 0.7, "all methods": {"on_each_member's_sign": {"agree": 3, "disagree": 0, "too_close_to_tell": 1}, "on_each_pair's_order": {"agree": 6, "disagree": 0}}, "DD-r²SCAN against HSE06": {"on_each_member's_sign": {"agree": 3, "disagree": 0, "too_close_to_tell": 1}, "on_each_pair's_order": {"agree": 6, "disagree": 0}, "mean_difference": 0.525, "mean_absolute_difference_as_percent_of_the_mean_size": 10.6, "mean_absolute_difference_in_changes_between_members_as_percent_of_their_mean_size": 17.2}, "r²SCAN against HSE06": {"on_each_member's_sign": {"agree": 3, "disagree": 0, "too_close_to_tell": 1}, "on_each_pair's_order": {"agree": 6, "disagree": 0}, "mean_difference": 0.65, "mean_absolute_difference_as_percent_of_the_mean_size": 10.3, "mean_absolute_difference_in_changes_between_members_as_percent_of_their_mean_size": 16.1}}}]}